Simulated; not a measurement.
{"property": "local vibrational modes of a defect", "host": "rhombohedral LaAlO₃", "formula": "LaAlO3", "defect": "a vacancy of Al paired with an interstitial H", "symbol": "v_Al–H_i", "charge": "-2", "space_group_of_the_host": "R-3c", "series": ["Local modes of an interstitial H paired with another defect, in rhombohedral LaAlO₃", "Local modes of v_Al–H_i in rhombohedral LaAlO₃, by charge", "Local modes of v_Al–H_i(-2) across hosts"], "method": "Every value is calculated by DFT, and not measured, in the plane-wave PAW program VASP 6.6.1, and is in the meta-GGA r²SCAN unless it's under another method's name. The cell has 80 sites, on the lattice of r²SCAN in our DFT code, with one mean-value k-point, a cutoff of 500 eV and the PAW files Al, H_GW, La_GW and O_GW_new. Its charge has a uniform background, and its forces no correction for that. Each run began with a rough one in PBEsol, from neutral atoms, whose mismatch in charge can set off a BRMIX warning there. The form and spin that it starts from were the lowest at this charge in HSE06, in a search of many sites, shapes and spins in our DFT code, on an earlier build, in which this charge is stable for some Fermi levels. That leaves out states whose carrier spreads into the host's bands. Such a search misses a lower form in about 4% of cases. r²SCAN relaxed that start, and moved the light atom (H#1) by ±0.02 Å along three axes. The other force constants began as the perfect supercell's in r²SCAN, with guessed springs for new bonds. Those that a local mode needs were then calculated, by further moves along it, until at least 95% of it lay along calculated moves. That analysis is by our own code. To compare methods, the screened hybrid HSE06 and the GGAs PBEsol and RPBE were each set to relax the defect in that cell, and to move it there along the highest of those modes, up to three (only the highest of a degenerate set), allowing for a small change in their shape. All keep that one lattice. Each method's own would change its values. A stretch's anharmonic levels solve Schrödinger's equation on r²SCAN's curve along that mode alone. That leaves out its coupling to bends, rotation and the neighbours' own motion, which matters most for H between two atoms or in a strong hydrogen bond. There is no dispersion term, spin–orbit coupling, temperature or zero-point expansion of the lattice.", "lab_check": "For modes of H, r²SCAN passed a check against 43 measured lines, mostly stretches, in Si, Ge, III–V and II–VI compounds and oxides. Taking the anharmonic fundamental where one is given, it was 3.3% off on average and 12% at worst, and its changes between defects in one host were 15% off, with the right sign in all 61 that were over 3%. Ten of those stretches have only a harmonic value, which was 5% too high on average. With the same anharmonic shifts, HSE06 was about 4% off (mostly too high), PBEsol 6% (mostly too low) and RPBE 3%. Over both H and heavier atoms, 45 isotope shifts were 4.6% off. Most of the measured lines were read in abstracts, reviews and tables, and no mode in a gap of the host's bands was among them.", "known_error": "In 95 defects in oxides, nitrides and other crystals with wide gaps, a cell of about twice this size changed local modes by 0.5% on average and 2.6% at most, but for one that relaxed otherwise. A 2×2×2 k-mesh changed those of about 120 defects by 0.2% on average and 3% at most. Harder PAW files at 950 eV changed 115 defects' modes by 0.5% on average and 7% at most. Moving every atom changed three defects' by at most 0.2%. A mode near a band's edge can count as local in one cell and not in another, and one can be missed if it's weakly localised, above all in a gap, or if it lies mostly on a displaced neighbour. Under 1,000 cm⁻¹ HSE06's values, which come from its forces, are now and then rough. ", "definitions": "A local mode here lies outside the perfect crystal's phonon bands (over 1% above their top, or in a gap and 2.5% clear of them), and has at least 30% of its kinetic energy on the light atoms and their neighbours. The defect's other atoms may have modes of their own, which are given apart, and only where they were calculated and lie over 2% above the bands. The point group is that of the atoms within about 3 Å of the defect, to 0.05 Å. Modes that it makes degenerate are given as one, at their mean, since the cell's shape and its k-points can split them, and can lower the point group too. Wavenumbers are harmonic unless they're called anharmonic, and are for each element's commonest isotope. Whether a mode shows in infrared absorption or Raman scattering isn't calculated. A light atom's force constants and own wavenumbers are with every other atom held, along its three principal axes, and aren't lines of a spectrum. Its quartiles are those of the wavenumbers among which its kinetic energy along that axis is shared once all atoms move. Inside the host's bands these are rough, since they rest mostly on the perfect crystal's force constants, and are no sharp lines. A small v is a vacancy.", "notes": ["As r²SCAN relaxed it, a distance about the light atoms changed by 0.29 Å, so this may not be the searched form."], "structure_in_r²SCAN": {"shape": "One H lies between the sites, with 1 O at 0.98 Å. A 6-fold site of Al is empty, 0.94 Å from the H.", "point_group": "C1", "atoms_Å": {"H#1": "0.000 0.000 0.000", "O#2": "-0.696 0.545 -0.422", "La#3": "0.688 -0.389 -2.654", "La#4": "-1.976 -1.917 -0.466", "La#5": "0.700 2.688 -0.495", "La#6": "-1.961 1.172 1.676", "O#7": "0.642 -1.885 -0.796"}, "largest_force_left_eV/Å": 0.007}, "electrons_in_r²SCAN": {"net_spin_μB": 0, "least_gap_within_one_spin_at_the_k_point_eV": 4.59, "energies_of_other_net_spins_above_it_unrelaxed_eV": {"2 μB": 4.62}}, "top_of_the_host's_phonon_bands_in_r²SCAN": "767 cm⁻¹, from the force constants of a perfect cell of 160 sites. Those lack the long-range field of the longest longitudinal optical waves, which may lie higher, or in a gap. Without that field a gap among the optical bands can also close, and a mode in it then isn't listed.", "local_modes": [{"r²SCAN_wavenumber_cm⁻¹": 3488, "degeneracy": 1, "lies": "355% above the host's phonon bands", "motion": "It mainly stretches O#2–H#1.", "shares_of_its_kinetic_energy": {"H#1": 0.94, "O#2": 0.06}, "moves_for_a_longest_of_1": {"H#1": "0.71 -0.55 0.44", "O#2": "-0.04 0.03 -0.03"}, "changes_of_bonds_with_those_moves": {"H#1–O#2": 1.06, "H#1–La#3": 0.17, "H#1–La#4": 0.2, "H#1–La#5": 0.43, "H#1–La#6": 0.46}, "direction_of_H#1's_move": "64° from the c axis", "isotopes_in_r²SCAN": [{"change": "D in place of H at H#1", "wavenumber_cm⁻¹": 2540, "shift_cm⁻¹": -947.8, "ratio_of_H's_to_D's": 1.373}, {"change": "¹⁸O in place of ¹⁶O at O#2", "wavenumber_cm⁻¹": 3476, "shift_cm⁻¹": -11.4}], "anharmonic_in_r²SCAN": {"fundamental_cm⁻¹": 3284, "change_from_the_harmonic_%": -5.8, "first_overtone_cm⁻¹": 6358, "fundamental_with_D_cm⁻¹": 2433, "ratio_of_H's_to_D's": 1.35, "change_in_O#2–H#1_in_Å_and_energy_in_eV": ["-0.257 2.874", "-0.129 0.487", "0.000 0.000", "0.129 0.257", "0.257 0.773", "0.386 1.323", "0.514 1.811"]}, "by_method_cm⁻¹": {"r²SCAN": 3488, "HSE06": 3550, "PBEsol": 3277, "RPBE": 3403}, "methods'_range_as_%_of_their_mean": 7.9}], "light_atoms_in_r²SCAN": [{"atom": "H#1", "neighbours_Å": {"O#2": 0.979, "La#3": 2.769, "La#4": 2.792, "La#5": 2.821, "La#6": 2.834}, "nearest_N_O_or_F_that_it_faces": "O#7, at 2.14 Å from it and 2.80 Å from O#2, with an angle of 123° at the H", "principal_axes": [{"axis": "-0.71 0.55 -0.44", "force_constant_eV/Å²": 42.5, "own_wavenumber_cm⁻¹": 3385, "quartiles_cm⁻¹": [3490, 3490, 3490]}, {"axis": "-0.12 0.52 0.85", "force_constant_eV/Å²": 1.78, "own_wavenumber_cm⁻¹": 694, "quartiles_cm⁻¹": [720, 730, 750]}, {"axis": "0.69 0.65 -0.30", "force_constant_eV/Å²": 1.69, "own_wavenumber_cm⁻¹": 674, "quartiles_cm⁻¹": [710, 710, 710]}], "harmonic_zero_point_energy_saved_by_D_meV": 84}], "bonds_by_method_Å": {"H#1–O#2": {"r²SCAN": 0.979, "HSE06": 0.976, "PBEsol": 0.997, "RPBE": 0.985}, "H#1···O#7": {"r²SCAN": 2.144, "HSE06": 2.14, "PBEsol": 2.078, "RPBE": 2.102}}, "host_crystal": {"primitive_cell_Å": ["-2.6844 1.5498 4.3704", "-2.6844 -1.5498 -4.3704", "0.0000 -3.0997 4.3704"], "supercell_matrices": {"80 sites": [[0, 0, 2], [2, 0, 0], [0, 2, 0]]}}, "run_times": ["r²SCAN relaxation, force constants and local modes, in VASP, in the small cell, begun again by direct minimisation as density mixing had failed (80 atoms): 22,517 s on 16 vCPUs (AMD EPYC).", "HSE06 relaxation and displacements, in VASP, in the small cell (80 atoms): 3,345 s on 32 vCPUs (Intel Xeon).", "PBEsol relaxation and displacements, in VASP, in the small cell (80 atoms): 1,391 s on 16 vCPUs (AMD EPYC).", "RPBE relaxation and displacements, in VASP, in the small cell (80 atoms): 1,283 s on 16 vCPUs (Intel Xeon).", "r²SCAN single point at another spin, in VASP, in the small cell (80 atoms): 459 s on 16 vCPUs (AMD EPYC)."]}